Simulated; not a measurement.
{"reaction": "Si(CH3)3(OCH3) + HOSiH2OSiH2OH → Si(CH3)3(OSiH2OSiH2OH) + CH3OH", "site": "HOSiH2OSiH2OH stands for a pair of neighbouring silanols. The surface is silica.", "what": "Exchange. It breaks Si–O and H–O, and makes Si–O and H–O.", "about": "In area-selective deposition, unwanted growth often starts at a few sites or flaws of the surface that should stay bare. This is one first reaction at such a site, of a precursor, a fragment of one, an inhibitor, a co-reactant or a by-product. The second reactant is a small molecule that stands for one site of a surface, and its other groups only cap the bonds that would go on into the solid. It's free in the gas, so it lacks the solid's stiffness, crowding and neighbouring sites, and a cap that bends round and binds can set a value or a trend. Each molecule is taken as a monomer, though some dimerise, as many of Al's do. The entropies and rates are those of two free molecules, so they don't give a chance of sticking to a surface. The reaction was listed by rule, so the same pair may react faster in another way, and its molecules may never have been made. A complex may be held by a cap, and needn't be the lowest. Formulas show which atoms were joined at the start, and no multiple bonds.", "method": {"program": "PySCF 2.15.1, in Gaussian basis sets with density fitting. Elements beyond Kr have scalar-relativistic core potentials, and lighter ones no relativity.", "search": "The learned potential OrbMol-v2 searched each molecule's shapes, conformers and spins. It sought the path from random guesses with the bonds half made, and by drawing the free molecules together, and followed each saddle down on both sides. Isomers of one complex are taken to interconvert freely.", "structures": "The lowest few forms of each molecule and the lowest path's saddles were relaxed in ωB97X-D3(BJ), in def2-TZVP with def2-SVP on C and H. So were that path's intermediates, and the reactants' complex and the deepest one where the potential binds them by over 34 kJ/mol, in one whole spin. That functional also gave the harmonic vibrations (by finite differences), the dipoles, the Mayer bond orders and the Hirshfeld charges, whose free atoms are spherical, spin-restricted Hartree–Fock ones.", "energies": "Single points on those structures in def2-TZVPD, with no counterpoise correction. ωB97M-V is the main method, and each molecule has the spin that is lowest in it. Open shells are unrestricted, and so is a singlet saddle, pair's complex or molecule with a partly filled d shell, where ωB97X-D3(BJ) finds that lower. Those states were tested for stability only in that functional, from which the others start. The d⁰ molecules of Cr, Ru and Os were tested too, unless a doubt says otherwise, but are taken as open shells only where all four functionals prefer that by 8 kJ/mol or more, since exact exchange favours it. Other singlet molecules are restricted and untested. r²SCAN has no exact exchange, and usually puts barriers too low. Spin–orbit coupling is left out, but for the levels of free O, OH and halogen atoms, which are from separate first-order PBE0 runs in our DFT code.", "CCSD(T)": "On restricted Hartree–Fock orbitals with a frozen core, in def2-TZVPP, plus MP2's change on going to def2-QZVPP. It isn't extrapolated to a complete basis. Transition metals' outer s and p shells, and the d shells of Ga to Br and In to I, are correlated in these valence bases with no counterpoise correction, which overbinds their saddles and complexes (by up to 26 kJ/mol, or 39%, in a few tests in MP2).", "thermal_terms": "Ideal gases at 1 bar, of rigid rotors with unscaled harmonic vibrations, each in one conformer. The entropy of modes under about 100 cm⁻¹ is damped by Grimme's formula. All the methods share these terms.", "rates": "Transition-state theory from the free reactants over each saddle, with Eckart's tunnelling. That is in series with their meeting, as hard spheres 5 Å across, and with the products' parting, by detailed balance with such a meeting (or for a single product, with its falling apart at kT/h). They're forward rates, in the limit of high pressure, with any complex in a steady state. An error of 10 kJ/mol changes one eightfold at 300 °C. The shared entropies' error can be tenfold too, and isn't in the spread."}, "known_errors": ["Against measurements on small molecules, ωB97M-V missed three of our five marks. Its reaction enthalpies are off by 7 kJ/mol on average (8%) in 27 cases with no transition metal, which passed, and by 20 (24%) in 14 with one, which missed. Its 16 rates of abstraction are off threefold on average, which passed. Its 12 other rates are off twentyfold, and their changes between like cases by 106%, which missed. The worst are its only two of transition metals: Ti(NMe2)4 with NH3 is ten million times too slow, for no known reason, and Fe(CO)4 with H2, which changes spin, 20,000 times too fast. Its 20 activation energies are off by 7 kJ/mol (42%), which missed. In that order CCSD(T), which lacks that Ti case, is off by 6%, 16%, elevenfold, eightfold and 21%. Four more cases have no calculated rate. Nearly all the rates are of silanes and germanes, and none is of Mo, W, Ru, Rh or Ir, nor of an exchange between centres, a silylation, an addition to an oxo or a transfer of O.", "In 47 random cases with a rate, most of them small, a separate search from other random starts gave one over ten times higher in 1 (2%), by 300,000 times, and over ten times lower in 2.", "DFT refines only the potential's lowest saddle for a stage, unless that fails. ", "No site's model was checked against a measurement on a surface. So a small difference between two sites may be chance."], "molecules": {"Si(CH3)3(OCH3)": {"spin": "singlet", "reacting_bonds": ["Si–O 1.66 Å, order 1.12"], "charges_e": ["Si +0.43"], "dipole_D": 1.14, "symmetry_number": 1}, "HOSiH2OSiH2OH": {"spin": "singlet", "reacting_bonds": ["H–O 0.97 Å, order 0.93"], "dipole_D": 2.44, "symmetry_number": 1}, "Si(CH3)3(OSiH2OSiH2OH)": {"spin": "singlet", "reacting_bonds": ["Si–O 1.66 Å, order 1.02"], "charges_e": ["Si +0.45"], "dipole_D": 2.82, "symmetry_number": 1}, "CH3OH": {"spin": "singlet", "reacting_bonds": ["H–O 0.96 Å, order 0.98"], "dipole_D": 1.78, "symmetry_number": 1}}, "reaction_enthalpy_at_298_K_kJ_mol": {"ωB97M-V": -21.6, "PW6B95-D3(BJ)": -25.8, "PBE0-D3(BJ)": -23.9, "r²SCAN-D4": -21.2, "CCSD(T)": -20.8, "range": "5.0 kJ/mol, 22% of their mean size", "signs": "agree"}, "of_which_zero_point_kJ_mol": 1.8, "reaction_entropy_at_298_K_J_mol_K": -24.1, "ωB97M-V_reaction_free_energy_at_1_bar_kJ_mol": {"100 °C": -12.4, "200 °C": -9.5, "300 °C": -6.6, "400 °C": -3.6}, "paths": [{"whole_spin": "singlet", "tries": 224, "path": "The lowest found. A lower one may exist.", "stages": [{"saddle_between": "the reactants' complex and the products' complex, by descents on the potential, whose saddle is like this one", "imaginary_mode_cm-1": "276i", "enthalpy_over_the_free_reactants_at_298_K_kJ_mol": {"ωB97M-V": 86.9, "PW6B95-D3(BJ)": 87.8, "PBE0-D3(BJ)": 86.2, "r²SCAN-D4": 85.1, "range": "2.7 kJ/mol, 3% of their mean size", "signs": "agree"}, "of_which_zero_point_kJ_mol": 4.6, "entropy_at_298_K_J_mol_K": -210.0, "parting": ["Si–O 1.85 Å, order 0.70", "H–O 1.44 Å, order 0.21"], "forming": ["Si–O 2.09 Å, order 0.48", "H–O 1.04 Å, order 0.71"], "charge_on_the_first_reactants_atoms_e": 0.17, "structure_Å": "C 0.00 0.00 0.00; H 0.39 1.01 -0.18; H -0.65 -0.30 -0.83; H -0.57 -0.02 0.94; O 1.11 -0.91 0.05; Si 2.27 -1.06 1.48; C 3.96 -1.74 1.06; H 4.02 -1.92 -0.03; H 4.13 -2.70 1.55; H 4.76 -1.03 1.33; C 1.52 -1.35 3.17; H 1.75 -2.35 3.57; H 1.86 -0.59 3.89; H 0.42 -1.26 3.11; C 2.58 0.81 1.52; H 2.94 1.21 0.55; H 1.70 1.41 1.82; H 3.37 1.02 2.26; O -1.58 -2.80 -0.10; H -1.69 -3.44 -0.82; Si -1.72 -3.38 1.44; H -1.68 -2.15 2.27; H -3.00 -4.10 1.61; O -0.52 -4.40 1.83; Si 1.11 -4.36 1.50; H 1.35 -5.45 0.51; H 1.81 -4.69 2.77; O 1.53 -2.93 0.92; H 0.89 -1.93 0.10"}], "lowest_complexes_found": [{"what": "the products' complex", "enthalpy_over_the_free_reactants_at_298_K_kJ_mol": {"ωB97M-V": -64.5, "PW6B95-D3(BJ)": -66.4, "PBE0-D3(BJ)": -68.3, "r²SCAN-D4": -67.0, "range": "3.8 kJ/mol, 6% of their mean size", "signs": "agree"}, "entropy_at_298_K_J_mol_K": -183.1, "parting": ["Si–O 3.81 Å, order 0.00", "H–O 1.95 Å, order 0.05"], "forming": ["Si–O 1.68 Å, order 0.95", "H–O 0.97 Å, order 0.94"], "charge_on_the_first_reactants_atoms_e": 0.15}, {"what": "the reactants' complex", "enthalpy_over_the_free_reactants_at_298_K_kJ_mol": {"ωB97M-V": -47.2, "PW6B95-D3(BJ)": -44.9, "PBE0-D3(BJ)": -50.5, "r²SCAN-D4": -49.8, "range": "5.6 kJ/mol, 12% of their mean size", "signs": "agree"}, "entropy_at_298_K_J_mol_K": -185.3, "parting": ["Si–O 1.69 Å, order 0.90", "H–O 0.97 Å, order 0.89"], "forming": ["Si–O 3.56 Å, order 0.04", "H–O 1.89 Å, order 0.05"], "charge_on_the_first_reactants_atoms_e": 0.18}]}], "rates": {"°C": [100, 200, 300, 400], "log10_rate_constant_cm3_per_molecule_and_s": {"ωB97M-V": [-29.6, -26.9, -25.1, -23.9], "PW6B95-D3(BJ)": [-29.7, -27.0, -25.2, -23.9], "PBE0-D3(BJ)": [-29.5, -26.8, -25.1, -23.8], "r²SCAN-D4": [-29.3, -26.7, -25.0, -23.7], "range": [0.4, 0.3, 0.2, 0.2]}, "ωB97M-V_log10_chance_per_collision": [-20.1, -17.4, -15.7, -14.5], "ωB97M-V_limited_at_300_°C_by": "a saddle", "ωB97M-V_tunnelling_factor_at_the_highest_saddle": [1.1, 1.0, 1.0, 1.0]}, "doubts": ["Some of these results are doubtful; see the notes after them."], "notes_on_the_results": {"doubts": ["The proton passes straight from the first OH. "]}, "run_times": ["search over shapes, conformers and spins, with the learned potential OrbMol-v2, 4 runs (6 to 23 atoms): 12 to 169 s each on 4 vCPUs (AMD EPYC, Intel Xeon).", "ωB97X-D3(BJ) relaxations and vibrations, and single points in four functionals, in PySCF, 2 runs (11 to 18 atoms): 267 to 464 s each on 8 vCPUs (AMD EPYC).", "ωB97X-D3(BJ) relaxations and vibrations, and single points in four functionals, in PySCF (23 atoms): 1,354 s on 16 vCPUs (AMD EPYC).", "ωB97X-D3(BJ) relaxations and vibrations, and single points in four functionals, in PySCF (6 atoms): 31 s on 4 vCPUs (AMD EPYC).", "search for a reaction's path, with the learned potential OrbMol-v2, 2 runs (29 atoms): 1,301 to 1,504 s each on 16 vCPUs (AMD EPYC).", "ωB97X-D3(BJ) saddle search and vibrations, and single points in four functionals, in PySCF (29 atoms): 2,985 s on 16 vCPUs (Intel Xeon).", "ωB97X-D3(BJ) relaxation of a complex, its vibrations, and single points in four functionals, in PySCF, 2 runs (29 atoms): 3,097 to 3,875 s each on 16 vCPUs (AMD EPYC, Intel Xeon).", "CCSD(T) in a triple-zeta basis, and MP2 in that and a quadruple-zeta one, in PySCF (18 atoms): 2,697 s on 16 vCPUs (AMD EPYC).", "CCSD(T) in a triple-zeta basis, and MP2 in that and a quadruple-zeta one, in PySCF (11 atoms): 599 s on 8 vCPUs (AMD EPYC).", "CCSD(T) in a triple-zeta basis, and MP2 in that and a quadruple-zeta one, in PySCF (23 atoms): 4,394 s on 32 vCPUs (AMD EPYC).", "CCSD(T) in a triple-zeta basis, and MP2 in that and a quadruple-zeta one, in PySCF (6 atoms): 21 s on 4 vCPUs (AMD EPYC)."]}